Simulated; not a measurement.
{"formula": "Fr2LaInCl6", "space_group": "Fm-3m", "property": "band gap", "method": {"name": "HSE06, without phonons or spin–orbit coupling, but for the values that name the coupling", "program": "dft", "known_error": "In our tests on 31 oxides and halides of Zn, Cd, Ga, In, Ge, Sn or Sb, HSE06's gap was nearly always narrower than the measured one, by 0.55 eV on average."}, "notes": ["The change that spin–orbit coupling makes to the gap is from HSE06 made self-consistent with it.", "The remaining notes are on the crystal's structure and ground state.", "Nearly all the compounds of Fr from which the hull is built are copies of like elements' compounds, so a missing competing phase is likelier than usual."], "structure": {"cell": {"a": 11.496}, "sites": [["Fr", "8c", 0.25, 0.25, 0.25], ["La", "4a", 0, 0, 0], ["In", "4b", 0.5, 0.5, 0.5], ["Cl", "24e", 0.24, 0, 0]], "relaxed_in": "r²SCAN+rVV10", "starting_structure": "a guess, made by putting other elements into a known structure and scaling its cell"}, "values": {"band_gap_eV": 3.72, "gap_type": "indirect", "valence_top_at": "L", "conduction_bottom_at": "Γ", "least_direct_gap_eV": 3.86, "least_direct_gap_at": "L", "band_gap_with_spin_orbit_eV": 3.72, "least_direct_gap_with_spin_orbit_eV": 3.83}, "ground_state": {"method": "r²SCAN+rVV10", "program": "dft", "energy_above_hull_meV_per_atom": 78, "band_gap_eV": 3.15, "band_gap_with_spin_orbit_eV": 3.1, "magnetic_order": "none"}, "run_times": {"this_property": ["HSE06 single point with band energies (10 atoms, 16 k-points, bands at 2 k-points): 8 s on 16 vCPUs (Intel Xeon).", "HSE06 single point (10 atoms, 2×2×2 k-mesh): 12 s on 16 vCPUs (Intel Xeon).", "HSE06+SOC single point (10 atoms, 2×2×2 k-mesh): 2.4 min on 32 vCPUs (Intel Xeon).", "Together these used 82 vCPU-minutes."]}}